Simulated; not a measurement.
{"material": "Cmcm BaPdS₂(110) on P4₂/nmc HfO₂(101)", "family": "junctions of semiconductors and insulators", "design": {"substrate": "HfO2 P4_2/nmc", "film": "BaPdS2", "fit": 1}, "method": "One abrupt interface between two stoichiometric slabs in vacuum, at 0 K, with the film strained to the substrate. Indices are on the axes of each space group's standard setting. Each crystal was relaxed beforehand in r²SCAN+rVV10 in VASP. The learned potential PET-MAD ranked its faces and endings, and with D3 chose the arrangement, and but for magnetic metals and some other magnets set the film's thinning and inner displacements and each slab's far face, which DFT holds as they are. r²SCAN+rVV10 in our DFT code (PAW, 480 eV, dipole correction) relaxed up to 6 Å on each side of the interface, and the same atoms of each slab alone, for up to three pairs of endings. The values are those of the pair with the highest work of separation less the cost of its two cuts, which is the potential's less what the bare slabs gain in DFT. Band edges are those of the unstrained bulk crystals in HSE06, plus any spin–orbit shift from r²SCAN in VASP, lined up by the atoms' potentials in each slab's middle, and followed to the interface along any field there.", "check_against_measurements": {"summary": "The valence offsets were compared with published measurements on 103 pairs, whatever face was measured, and the conduction offsets on 40, many of them derived from measured gaps. They were 0.91 and 0.93 eV off (root mean square). Half of the valence offsets were within 0.38 eV, but 19 missed by over 1 eV, and the worst by 3.9 eV. Sorted afterwards, those with a face that is said to be made neutral by a partly filled plane, or with a warning of a field, did no better than predicting no change, and those with a gap of over 6 eV were about 1.2 eV off. The work and the dipole are unchecked. About a fifth of the library was added after this comparison: most of its magnets, ordered alloys and semimetals, every crystal of over 24 atoms, and those with Pr, Nd or a noble gas.", "properties": {"valence offset": {"bar": "missed, with a mean error in a change of 0.92 eV, against a bar of 0.35 and 1.76 for predicting no change", "least_change_taken_as_resolved": "0.95 eV"}, "conduction offset": {"bar": "missed, with a mean error in a change of 0.70 eV, against a bar of 0.35 and 1.42 for predicting no change", "least_change_taken_as_resolved": "0.95 eV"}}}, "warnings": ["Nothing tests how far the two crystals would react in time, or whether this interface could be grown. Other faces, endings or oxygen contents can give very different values."], "substrate": {"formula": "HfO2", "space_group": "P4_2/nmc", "lattice_lengths_A": [3.564, 3.564, 5.152], "face": "(101)", "cells_in_the_ending": 1, "outer_planes_before_relaxing": "O₂, Hf₂ at 0.9 Å, O₂ at 1.6 Å, O₂ at 3.1 Å", "on_the_relaxed_bare_face": "each element's outermost atom lies at a depth of 0.0 Å for O and 0.8 Å for Hf", "hse06_gap_eV": 6.3, "r2scan_rvv10_gap_without_spin_orbit_coupling_eV": 5.16, "spin_orbit_coupling_included": true, "bare_ionisation_energy_eV": 8.32, "bare_electron_affinity_eV": 2.02}, "film": {"formula": "BaPdS2", "space_group": "Cmcm", "lattice_lengths_A": [6.777, 10.667, 5.605], "face": "(110)", "cells_in_the_ending": 1, "outer_planes_before_relaxing": "BaS, S at 1.2 Å, Pd₂ at 2.0 Å, S at 2.8 Å", "on_the_relaxed_bare_face": "each element's outermost atom lies at a depth of 0.0 Å for S, 0.2 Å for Ba and 1.9 Å for Pd", "note": "The lattice lengths are the unstrained crystal's, and the bare levels the strained film's.", "hse06_gap_eV": 1.2, "r2scan_rvv10_gap_without_spin_orbit_coupling_eV": 0.33, "spin_orbit_coupling_included": true, "bare_ionisation_energy_eV": 3.96, "bare_electron_affinity_eV": 2.76}, "fit": "2 cells of BaPdS₂(110) on 3 of HfO₂(101), with [1-10] along [10-1], in 67.0 Å² and 190 atoms; the film is strained by −0.9% and −4.6% in the plane and +2.1% along its normal", "values": {"valence_offset_eV": 3.02, "conduction_offset_eV": -2.08, "work_of_separation_J_per_m2": 0.68, "shortest_distance_across_A": 2.64, "interface_dipole_eV": -1.34, "alignment": "straddling (type I), with the lower conduction edge in BaPdS₂ and the higher valence edge in BaPdS₂"}, "standard_errors": {}, "definitions": {"valence_offset_eV": "The film's valence edge less the substrate's.", "conduction_offset_eV": "The film's conduction edge less the substrate's.", "work_of_separation_J_per_m2": "The energy to part the interface into two relaxed slabs, with the film still strained.", "shortest_distance_across_A": "The shortest distance between an atom of the substrate and one of the film.", "interface_dipole_eV": "How far joining raises the film's levels against the substrate's, from where a common vacuum level puts them."}, "search": ["the learned potential PET-MAD, with D3's dispersion, relaxed 32 placings, and has a work of separation of 0.71 J/m² for this one", "HfO₂ ends, before relaxing and in one cell of its face, in O₂, Hf₂ at 0.9 Å, O₂ at 1.6 Å, O₂ at 3.1 Å", "BaPdS₂ ends, before relaxing and in one cell of its face, in BaS, S at 1.2 Å, Pd₂ at 2.0 Å, S at 2.8 Å"], "other_endings": [], "bonding": "shortest distance across 2.64 Å (Ba–O, the film's atom first); contacts within 1.17 times their covalent radii and 0.7 Å of both atoms' shortest: Ba–O 4.5 per nm² at 2.64–2.94 Å, S–Hf 1.5 per nm² at 2.68 Å", "structure": {"cell_A": [[0.0, 6.265, 0.0], [-10.693, 0.0, 0.0], [0.0, 0.0, 57.6]], "symbols": "O O Hf Hf O O O O Hf Hf O O O O Hf Hf O O O O Hf Hf O O O O Hf Hf O O O O Hf Hf O O O O Hf Hf O O O O Hf Hf O O O O Hf Hf O O O O Hf Hf O O O O Hf Hf O O O O Hf Hf O O O O Hf Hf O O O O Hf Hf O O O O Hf Hf O O O O Hf Hf O O O O Hf Hf O O O O Hf Hf O O O O Hf Hf O O O O Hf Hf O O O O Hf Hf O O Ba S S Pd Pd S S Ba Ba S S Pd Pd S S Ba Ba S S Pd Pd S S Ba Ba S S Pd Pd S S Ba Ba S S Pd Pd S S Ba Ba S S Pd Pd S S Ba Ba S S Pd Pd S S Ba Ba S S Pd Pd S S Ba", "substrate_atoms": 126, "positions_from_the_learned_potential_A": [[-5.36, 5.68, 7.27], [-7.13, 2.24, 7.47], [-7.12, 4.52, 8.2], [-5.35, 1.3, 8.1], [-5.34, 3.64, 8.78], [-7.13, 0.11, 9.03], [-5.35, 1.51, 10.17], [-7.13, 4.26, 10.43], [-7.13, 0.28, 11.07], [-5.35, 3.38, 11.03], [-5.35, 5.68, 11.65], [-7.13, 2.15, 11.92], [-5.35, 3.57, 13.11], [-7.13, 0.02, 13.4], [-7.13, 2.3, 13.99], [-5.35, 5.43, 13.99], [-5.35, 1.45, 14.58], [-7.13, 4.17, 14.86], [-5.35, 5.59, 16.04], [-7.13, 2.05, 16.33], [-7.13, 4.33, 16.92], [-5.35, 1.2, 16.92], [-5.35, 3.47, 17.51], [-7.13, 6.2, 17.79], [-5.35, 1.36, 18.97], [-7.13, 4.08, 19.26], [-7.13, 0.09, 19.85], [-5.35, 3.22, 19.85], [-5.35, 5.5, 20.44], [-7.13, 1.96, 20.72], [-5.37, 3.37, 21.92], [-7.11, 6.15, 22.28], [-7.09, 2.07, 22.78], [-5.32, 5.21, 22.81], [-5.27, 1.37, 23.53], [-7.15, 3.93, 23.69], [-5.41, 5.45, 24.88], [-7.06, 1.74, 25.29], [-7.16, 4.04, 25.69], [-5.11, 1.09, 25.64], [-5.29, 3.26, 26.35], [-7.51, 5.76, 26.72], [-1.8, 5.68, 7.27], [-3.56, 2.24, 7.47], [-3.55, 4.52, 8.2], [-1.79, 1.3, 8.1], [-1.78, 3.64, 8.78], [-3.57, 0.11, 9.03], [-1.79, 1.51, 10.17], [-3.56, 4.26, 10.43], [-3.56, 0.28, 11.07], [-1.78, 3.38, 11.03], [-1.78, 5.68, 11.65], [-3.56, 2.15, 11.92], [-1.78, 3.57, 13.11], [-3.56, 0.02, 13.4], [-3.56, 2.3, 13.99], [-1.78, 5.43, 13.99], [-1.78, 1.45, 14.58], [-3.56, 4.17, 14.86], [-1.78, 5.59, 16.04], [-3.56, 2.05, 16.33], [-3.56, 4.33, 16.92], [-1.78, 1.2, 16.92], [-1.78, 3.47, 17.51], [-3.56, 6.2, 17.79], [-1.78, 1.36, 18.97], [-3.56, 4.08, 19.26], [-3.56, 0.09, 19.85], [-1.78, 3.22, 19.85], [-1.78, 5.5, 20.44], [-3.56, 1.96, 20.72], [-1.86, 3.43, 21.9], [-3.62, 6.11, 22.2], [-3.47, 2.15, 22.75], [-1.78, 5.32, 22.8], [-1.75, 1.2, 23.08], [-3.59, 4.02, 23.69], [-1.86, 5.57, 24.87], [-3.31, 1.89, 25.15], [-3.55, 4.25, 25.72], [-1.7, 0.91, 26.16], [-1.79, 3.53, 26.53], [-3.65, 6.09, 26.73], [-8.93, 5.68, 7.27], [-10.69, 2.24, 7.47], [-10.68, 4.52, 8.2], [-8.92, 1.3, 8.1], [-8.91, 3.64, 8.78], [-0.01, 0.11, 9.03], [-8.91, 1.51, 10.17], [-10.69, 4.26, 10.43], [-10.69, 0.28, 11.07], [-8.91, 3.38, 11.03], [-8.91, 5.68, 11.65], [-10.69, 2.15, 11.92], [-8.91, 3.57, 13.11], [0.0, 0.02, 13.4], [0.0, 2.3, 13.99], [-8.91, 5.43, 13.99], [-8.91, 1.45, 14.58], [0.0, 4.17, 14.86], [-8.91, 5.59, 16.04], [0.0, 2.05, 16.33], [0.0, 4.33, 16.92], [-8.91, 1.2, 16.92], [-8.91, 3.47, 17.51], [0.0, 6.2, 17.79], [-8.91, 1.36, 18.97], [0.0, 4.08, 19.26], [0.0, 0.09, 19.85], [-8.91, 3.22, 19.85], [-8.91, 5.5, 20.44], [0.0, 1.96, 20.72], [-8.91, 3.35, 21.93], [-10.62, 6.08, 22.21], [-10.68, 2.08, 22.78], [-8.89, 5.2, 22.75], [-8.9, 1.33, 23.56], [-0.14, 3.93, 23.67], [-9.06, 5.34, 24.77], [-0.13, 1.79, 25.24], [-10.67, 4.1, 25.68], [-8.88, 0.9, 25.72], [-8.94, 3.14, 26.32], [-0.04, 5.89, 26.76], [-4.13, 0.72, 50.15], [-4.14, 3.83, 50.33], [-1.46, 1.87, 49.2], [-2.79, 3.69, 48.41], [-0.13, 3.68, 48.41], [-4.14, 5.44, 47.55], [-1.46, 3.58, 46.42], [-1.46, 0.5, 46.29], [-4.14, 4.07, 44.58], [-4.14, 0.98, 44.49], [-1.46, 5.43, 43.34], [-2.8, 0.95, 42.54], [-0.12, 0.93, 42.53], [-4.14, 2.71, 41.74], [-1.46, 0.9, 40.59], [-1.46, 4.07, 40.49], [-4.14, 1.41, 38.74], [-4.14, 4.58, 38.65], [-1.46, 2.77, 37.5], [-2.8, 4.55, 36.7], [-0.12, 4.54, 36.7], [-4.14, 0.05, 35.9], [-1.46, 4.51, 34.75], [-1.46, 1.41, 34.65], [-4.12, 5.01, 32.9], [-4.06, 1.93, 32.82], [-1.46, 0.03, 31.68], [-2.81, 1.77, 30.81], [-0.12, 1.74, 30.78], [-4.1, 3.6, 30.05], [-1.51, 1.54, 28.84], [-1.43, 4.68, 28.99], [-9.48, 0.72, 50.15], [-9.48, 3.83, 50.33], [-6.81, 1.87, 49.2], [-8.14, 3.69, 48.41], [-5.48, 3.68, 48.41], [-9.48, 5.44, 47.55], [-6.81, 3.58, 46.42], [-6.81, 0.5, 46.29], [-9.48, 4.07, 44.58], [-9.48, 0.98, 44.49], [-6.81, 5.43, 43.34], [-8.14, 0.95, 42.54], [-5.47, 0.93, 42.53], [-9.48, 2.71, 41.74], [-6.81, 0.9, 40.59], [-6.81, 4.07, 40.49], [-9.48, 1.41, 38.74], [-9.48, 4.58, 38.65], [-6.81, 2.77, 37.5], [-8.14, 4.55, 36.7], [-5.47, 4.54, 36.7], [-9.48, 0.05, 35.9], [-6.81, 4.51, 34.75], [-6.81, 1.41, 34.65], [-9.49, 5.0, 32.89], [-9.57, 1.91, 32.79], [-6.8, 0.11, 31.76], [-8.15, 1.86, 30.87], [-5.47, 1.89, 30.89], [-9.49, 3.59, 30.03], [-6.8, 1.81, 28.98], [-6.77, 4.94, 29.09]], "relaxed_positions_A": [[-5.36, 5.68, 7.27], [-7.13, 2.24, 7.47], [-7.12, 4.52, 8.2], [-5.35, 1.3, 8.1], [-5.34, 3.64, 8.78], [-7.13, 0.11, 9.03], [-5.35, 1.51, 10.17], [-7.13, 4.26, 10.43], [-7.13, 0.28, 11.07], [-5.35, 3.38, 11.03], [-5.35, 5.68, 11.65], [-7.13, 2.15, 11.92], [-5.35, 3.57, 13.11], [-7.13, 0.02, 13.4], [-7.13, 2.3, 13.99], [-5.35, 5.43, 13.99], [-5.35, 1.45, 14.58], [-7.13, 4.17, 14.86], [-5.35, 5.59, 16.04], [-7.13, 2.05, 16.33], [-7.13, 4.33, 16.92], [-5.35, 1.2, 16.92], [-5.35, 3.47, 17.51], [-7.13, 6.2, 17.79], [-5.35, 1.36, 18.97], [-7.13, 4.08, 19.26], [-7.13, 0.09, 19.85], [-5.35, 3.22, 19.85], [-5.35, 5.5, 20.44], [-7.13, 1.96, 20.72], [-5.37, 3.38, 21.92], [-7.11, 6.14, 22.26], [-7.09, 2.07, 22.8], [-5.32, 5.22, 22.82], [-5.27, 1.35, 23.5], [-7.14, 3.93, 23.69], [-5.4, 5.45, 24.88], [-7.07, 1.72, 25.24], [-7.16, 4.03, 25.7], [-5.1, 1.1, 25.64], [-5.27, 3.24, 26.28], [-7.52, 5.74, 26.7], [-1.8, 5.68, 7.27], [-3.56, 2.24, 7.47], [-3.55, 4.52, 8.2], [-1.79, 1.3, 8.1], [-1.78, 3.64, 8.78], [-3.57, 0.11, 9.03], [-1.79, 1.51, 10.17], [-3.56, 4.26, 10.43], [-3.56, 0.28, 11.07], [-1.78, 3.38, 11.03], [-1.78, 5.68, 11.65], [-3.56, 2.15, 11.92], [-1.78, 3.57, 13.11], [-3.56, 0.02, 13.4], [-3.56, 2.3, 13.99], [-1.78, 5.43, 13.99], [-1.78, 1.45, 14.58], [-3.56, 4.17, 14.86], [-1.78, 5.59, 16.04], [-3.56, 2.05, 16.33], [-3.56, 4.33, 16.92], [-1.78, 1.2, 16.92], [-1.78, 3.47, 17.51], [-3.56, 6.2, 17.79], [-1.78, 1.36, 18.97], [-3.56, 4.08, 19.26], [-3.56, 0.09, 19.85], [-1.78, 3.22, 19.85], [-1.78, 5.5, 20.44], [-3.56, 1.96, 20.72], [-1.86, 3.44, 21.89], [-3.62, 6.09, 22.19], [-3.47, 2.16, 22.77], [-1.78, 5.32, 22.82], [-1.75, 1.19, 23.05], [-3.59, 4.03, 23.69], [-1.84, 5.57, 24.87], [-3.31, 1.86, 25.09], [-3.54, 4.27, 25.71], [-1.7, 0.96, 26.18], [-1.79, 3.49, 26.48], [-3.64, 6.1, 26.71], [-8.93, 5.68, 7.27], [-10.69, 2.24, 7.47], [-10.68, 4.52, 8.2], [-8.92, 1.3, 8.1], [-8.91, 3.64, 8.78], [-0.01, 0.11, 9.03], [-8.91, 1.51, 10.17], [-10.69, 4.26, 10.43], [-10.69, 0.28, 11.07], [-8.91, 3.38, 11.03], [-8.91, 5.68, 11.65], [-10.69, 2.15, 11.92], [-8.91, 3.57, 13.11], [0.0, 0.02, 13.4], [0.0, 2.3, 13.99], [-8.91, 5.43, 13.99], [-8.91, 1.45, 14.58], [0.0, 4.17, 14.86], [-8.91, 5.59, 16.04], [0.0, 2.05, 16.33], [0.0, 4.33, 16.92], [-8.91, 1.2, 16.92], [-8.91, 3.47, 17.51], [0.0, 6.2, 17.79], [-8.91, 1.36, 18.97], [0.0, 4.08, 19.26], [0.0, 0.09, 19.85], [-8.91, 3.22, 19.85], [-8.91, 5.5, 20.44], [0.0, 1.96, 20.72], [-8.91, 3.35, 21.92], [-10.62, 6.07, 22.19], [-10.68, 2.08, 22.79], [-8.89, 5.21, 22.75], [-8.9, 1.31, 23.52], [-0.14, 3.94, 23.65], [-9.05, 5.34, 24.76], [-0.14, 1.77, 25.17], [-10.68, 4.12, 25.67], [-8.89, 0.89, 25.72], [-8.95, 3.12, 26.26], [-0.02, 5.91, 26.73], [-4.12, 0.72, 50.13], [-4.12, 3.83, 50.31], [-1.45, 1.87, 49.18], [-2.78, 3.69, 48.39], [-0.12, 3.68, 48.38], [-4.12, 5.43, 47.53], [-1.45, 3.58, 46.4], [-1.45, 0.5, 46.27], [-4.12, 4.07, 44.56], [-4.12, 0.98, 44.46], [-1.45, 5.43, 43.31], [-2.78, 0.94, 42.52], [-0.11, 0.93, 42.51], [-4.12, 2.71, 41.72], [-1.45, 0.9, 40.57], [-1.45, 4.07, 40.47], [-4.12, 1.41, 38.72], [-4.12, 4.58, 38.63], [-1.45, 2.77, 37.48], [-2.78, 4.55, 36.68], [-0.11, 4.53, 36.67], [-4.12, 0.05, 35.88], [-1.45, 4.5, 34.73], [-1.45, 1.41, 34.63], [-4.11, 5.0, 32.88], [-4.04, 1.92, 32.76], [-1.45, 0.05, 31.66], [-2.8, 1.76, 30.76], [-0.11, 1.73, 30.74], [-4.09, 3.61, 29.99], [-1.5, 1.53, 28.78], [-1.42, 4.7, 29.02], [-9.47, 0.72, 50.13], [-9.47, 3.83, 50.31], [-6.79, 1.87, 49.18], [-8.12, 3.69, 48.39], [-5.46, 3.68, 48.38], [-9.47, 5.43, 47.53], [-6.8, 3.58, 46.4], [-6.79, 0.5, 46.27], [-9.47, 4.07, 44.56], [-9.47, 0.98, 44.46], [-6.8, 5.43, 43.31], [-8.13, 0.94, 42.52], [-5.46, 0.93, 42.51], [-9.47, 2.71, 41.72], [-6.8, 0.9, 40.57], [-6.8, 4.07, 40.47], [-9.47, 1.41, 38.72], [-9.47, 4.58, 38.63], [-6.8, 2.77, 37.48], [-8.13, 4.55, 36.68], [-5.46, 4.53, 36.67], [-9.47, 0.05, 35.88], [-6.8, 4.5, 34.73], [-6.8, 1.41, 34.63], [-9.47, 4.98, 32.88], [-9.56, 1.89, 32.73], [-6.79, 0.15, 31.75], [-8.13, 1.88, 30.83], [-5.46, 1.92, 30.85], [-9.48, 3.59, 29.98], [-6.77, 1.87, 28.93], [-6.77, 4.99, 29.12]], "largest_force_eV_per_A": 0.053}, "run_times": ["structure search with the learned potential PET-MAD and D3 (190 atoms): 599 s on 16 vCPUs (AMD EPYC).", "r²SCAN+rVV10 potentials and edges of a bulk crystal in our DFT code, 2 runs (6 to 8 atoms): 4 to 9 s each on 16 vCPUs (AMD EPYC, Intel Xeon).", "HSE06 band edges of a bulk crystal in our DFT code, 2 runs (6 to 8 atoms): 7 to 12 s each on 16 vCPUs (AMD EPYC).", "r²SCAN+rVV10 relaxation of a slab in our DFT code, 3 runs (64 to 190 atoms): 68 to 4,047 s each on 16 vCPUs (AMD EPYC, Intel Xeon).", "r²SCAN+rVV10 single point of a slab in our DFT code, 3 runs (64 to 190 atoms): 84 to 375 s each on 16 vCPUs (Intel Xeon)."]}